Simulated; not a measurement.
{"property": "ideal shear strength", "host": "InAs", "host_structure": "zinc-blende", "load": "shear on (1 1 1) along [1 1 -2]", "hydrostatic_pressure_GPa": 8, "series": ["The ideal strength of zinc-blende InAs in shear on (1 1 1) along [1 1 -2], by pressure"], "definition": "The crystal's (1 1 1) planes, whose normal is z, are sheared evenly towards [1 1 -2], which is x, with its atoms and the other five stresses relaxed. The pressure, which is negative in tension, is applied first and kept. Strains are from that state, and stresses are beyond it. The ideal strength is the first peak of the true stress against the engineering strain, along a path that keeps the cell's periodicity and the symmetry that the load leaves. It is an upper bound for a crystal with no defects, and real ones usually fail far below it.", "method": "r²SCAN, PBEsol and RPBE each relaxed the crystal and followed its own path, in VASP 6.6.1 (a patched build), in a cell of 2 atoms with 4,096 k-points and Gaussian smearing of 0.1 eV. All values are from plane waves to 600 eV and the PAW datasets In_d_GW and As_d. Stresses were corrected for the basis's Pulay stress. An optimiser of ours relaxed whatever the load's symmetry leaves free, until what was left should change the stress by about 1% or 0.02 GPa, though a point, even the peak, can be some 6% high where the crystal is about to give way. The highest point was then nudged, within that symmetry, and relaxed again more tightly. A fall of under 2% or 0.03 GPa isn't counted as a peak. The peak is the highest calculated point, so its strain can be off by half a step, and its stress can be about 2% low. HSE06 is a single point at r²SCAN's peak, on 125 k-points. Its stress is the slope of its energy along that path, with r²SCAN's change to the finer mesh added, so it only estimates its own peak. The runs had no spin, and at the highest stress a start from parallel moments found no lower state. r²SCAN's path was tested near its highest stress, and further back if it was unstable there. The test took the phonons by finite displacements (Phonopy), at the 8 wavevectors of a supercell of 16 atoms with 108 k-points, and long waves in every direction from the elastic constants under that stress. It misses instabilities at other wavevectors, and any that has healed by that strain. Wavevectors are in the conventional cell's reciprocal vectors. Gaps are those on the k-mesh. There is no spin–orbit coupling, zero-point motion or temperature.", "known_errors": "Values of this sort haven't been checked against measurements. In a sample of cases, a finer k-mesh with less smearing moved most peaks by under 1%, but several metals' by up to 7%. Where a curve pauses, the mesh can also decide whether that pause counts as the first peak, and so change the value severalfold. Single points in a second code, our DFT code, on the same structures gave most peak stresses within 2%, and all over 1 GPa within 6%. Where PBEsol's peak was estimated in the same way as HSE06's, as a test, it missed that functional's own by 1% at the median, but by over 10% in a few cases.", "peak_stress_GPa": {"r2SCAN": 2.39, "PBEsol": 1.9, "RPBE": 2.11, "HSE06": 2.8}, "strain_at_the_peak_percent": {"r2SCAN": 26.2, "PBEsol": 21.0, "RPBE": 24.5}, "how_the_path_ends": {"r2SCAN, PBEsol and RPBE": "The stress passes through a smooth peak."}, "earlier_instability": "In r²SCAN no tested phonon or long wave is clearly unstable at a strain of 21.0%, where the stress is 96% of its highest.", "unstrained_crystal": {"space_group": "F-43m (216)", "conventional_cell_to_which_the_indices_refer": {"r2SCAN": {"a_ang": 5.893}, "PBEsol": {"a_ang": 5.867}, "RPBE": {"a_ang": 5.984}}, "structure_r2SCAN": {"cell_ang": [[-1.203, 2.084, 3.402], [-1.203, -2.084, 3.402], [2.406, 0.0, 3.402]], "atoms_ang": ["In 0.000 0.000 0.000", "As 0.000 0.000 2.552"]}}, "path_r2SCAN": {"columns": ["strain_percent", "stress_GPa", "enthalpy_meV_per_atom", "volume_change_percent", "strain_along_z_percent", "the_In–As_bond_that_stretches_most_ang", "gap_eV"], "rows": ["0.0 | 0.0 | 0.0 | 0.0 | 0.0 | 2.552 | 0.66", "1.4 | 0.29 | 0.3 | 0.0 | 0.0 | 2.553 | 0.61", "3.5 | 0.66 | 1.9 | 0.0 | 0.0 | 2.554 | 0.55", "7.0 | 1.2 | 7.2 | -0.1 | 0.0 | 2.557 | 0.45", "10.5 | 1.63 | 15.4 | -0.4 | 0.0 | 2.56 | 0.36", "14.0 | 1.94 | 25.7 | -0.7 | -0.1 | 2.564 | 0.29", "17.5 | 2.16 | 37.6 | -1.0 | -0.3 | 2.568 | 0.24", "21.0 | 2.3 | 50.7 | -1.5 | -0.6 | 2.572 | 0.22", "24.5 | 2.38 | 64.4 | -2.1 | -0.9 | 2.577 | 0.14", "26.2 | 2.39 | 71.4 | -2.4 | -1.1 | 2.579 | 0.04", "28.0 | 2.38 | 78.3 | -2.8 | -1.3 | 2.582 | 0.0", "31.5 | 2.3 | 92.1 | -3.6 | -1.7 | 2.588 | 0.0"]}, "path_PBEsol_strain_percent_and_stress_GPa": "0.0 0.0; 1.4 0.25; 3.5 0.59; 7.0 1.08; 10.5 1.44; 14.0 1.69; 17.5 1.85; 21.0 1.9; 24.5 1.86", "path_RPBE_strain_percent_and_stress_GPa": "0.0 0.0; 1.4 0.25; 3.5 0.59; 7.0 1.09; 10.5 1.47; 14.0 1.76; 17.5 1.96; 21.0 2.08; 24.5 2.11; 28.0 2.1; 31.5 1.94", "at_the_highest_stress_r2SCAN": {"space_group": "Cm (8)", "stresses_xx_yy_zz_yz_xz_xy_GPa_tension_positive": [0.0, -0.01, 0.01, 0.0, 2.39, 0.0], "bonds_in_the_cell_with_their_lengths_unstrained_and_here_ang": ["2 In–As: 2.55 to 2.58", "2 In–As: 2.55 to 2.55"], "structure": {"cell_ang": [[-0.236, 2.19, 3.365], [-0.236, -2.19, 3.365], [3.151, 0.0, 3.365]], "atoms_ang": ["In -0.030 0.000 0.025", "As 0.700 0.000 2.499"]}}, "gaps_there_on_HSE06's_mesh_eV": {"HSE06": 0.23, "r2SCAN": 0.05}, "run_times": ["r²SCAN relaxation of the crystal, in VASP, 2 runs (2 atoms): 173 to 198 s each on 16 vCPUs (AMD EPYC).", "r²SCAN relaxations along the path, in VASP, 3 runs (2 atoms): 1,292 to 1,514 s each on 16 vCPUs (AMD EPYC, Intel Xeon).", "r²SCAN single point at the peak, and a trial of moments, in VASP (2 atoms): 1,160 s on 16 vCPUs (AMD EPYC).", "HSE06 single point at the peak, in VASP (2 atoms): 827 s on 32 vCPUs (AMD EPYC).", "r²SCAN single point at the peak, in VASP (2 atoms): 26 s on 16 vCPUs (AMD EPYC).", "r²SCAN phonons and stiffness of the unstrained crystal, in VASP (32 atoms): 4,674 s on 32 vCPUs (AMD EPYC).", "r²SCAN phonons and stiffness of the strained crystal, in VASP (16 atoms): 6,731 s on 32 vCPUs (AMD EPYC).", "PBEsol relaxation of the crystal, in VASP (2 atoms): 55 s on 16 vCPUs (AMD EPYC).", "PBEsol relaxations along the path, in VASP (2 atoms): 1,356 s on 16 vCPUs (AMD EPYC).", "RPBE relaxation of the crystal, in VASP (2 atoms): 65 s on 16 vCPUs (AMD EPYC).", "RPBE relaxations along the path, in VASP (2 atoms): 1,369 s on 16 vCPUs (Intel Xeon)."]}